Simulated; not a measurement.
{"film": "amorphous In₂O₃", "defect": "an added N₂ molecule", "series": "N₂ molecules in amorphous In₂O₃, from site to site", "method": "Plane-wave PAW DFT in our DFT code, at the one k-point (¼, ¼, ¼) and at the film's own fixed lattice. r²SCAN found the structures, with the middle of a smooth cutoff at 330 eV in the searches and then at 540 eV. HSE06, DD-PBE0 and HISS are single points at those structures, at 510 eV. DD-PBE0 has 1/ε∞ = 0.243 of exact exchange, by the film's calculated ε∞, and HISS is a double range-separated hybrid. An even number of electrons was relaxed without spin, and then tested for a lower magnetic state in r²SCAN, but not in the hybrids. \"HSE06, relaxed\" is no single point, but has each structure converged again in HSE06. At each charge DFT relaxed starting structures about the site. Where a first round of those gave a form of the wanted sort, with an even number of electrons, a learned potential proposed more. The lowest form of that sort was taken, which needn't be the lowest in the cell. Where hops were searched, it then settled, step by step, into any lower minimum that it reaches with its charge kept, either over less than 0.2 eV or, if that minimum is no hop away, by a way no higher than its lowest hop. The film wasn't annealed about it. Only whole, neutral N₂ was searched. The first starts lay within about 3.5 Å of the chosen O, and were followed wherever they relaxed to. No dispersion correction was added, which would lower a molecule's energy in the film. Its turning and rattling are treated as harmonic vibrations, which is crude in a wide void. A formation energy counts from the free molecule at rest. The edges are from a 2×2×2 mesh through Γ. Electrons that spread over more than a quarter of the atoms are the band's, and give no value. Atoms' charges and spins, lengths and harmonic wavenumbers are r²SCAN's, the last with all but the defect's own atoms held. A free energy adds the ideal gases, those atoms' modes and an O₂'s spin states, less the chosen O's three modes for each O of the film that those atoms include or replace, and no other change in the film's vibrations or edges. To see whether the glass itself had relaxed, each of r²SCAN's forms was undone and relaxed, which can miss a gain. A form one hop away wasn't, and may include one. It's the end of a hop that was recorded, and others may end lower. In, Ga and Zn count as bonded to O, F or N within 2.65, 2.35 and 2.5 Å, and to Cl within 0.35 more. Two anions are bonded within 2.1 Å, or 2.3 with Cl. A metal's count of O leaves out an added O₂. Its bond to O is broken or made if it passes that length by 0.15 Å on both sides. Coordinates are in Å from the middle of the defect's anions, or from the O that has most of a lone hole, as are a form's distances to the chosen site and to other forms. The film's change leaves out any atom that is added or taken out, with its bonds.", "film's_making": "The film is modelled by 7 cubic, periodic and stoichiometric cells of 180 atoms, with no surface and no hydrogen of their own. A learned potential cooled each from a melt, at 30 K/ps from 1,900 to 700 K, at no pressure. Most compositions were cooled more slowly, but those like this one then tend to crystallise. 5 more of this film's cells were dropped for beginning to crystallise. r²SCAN relaxed the cells to zero pressure, though a cube keeps a shear stress of about 1 GPa, and aged them: it put a vacancy (neutral, and +2) or a proton at each O, or a hydride beside each metal atom, relaxed, undid that and relaxed again, and kept any form that was over 0.04 eV lower with no O–O or metal–metal bond. A wider search can still find lower ones. A sputtered or ALD film isn't made so, and its structure may differ.", "known_errors": "At 30 sites of ten such defects in three compositions, r²SCAN's search was repeated with up to twice the starts and other random shakes. Of their 55 forms, 51 kept their energy within 0.05 eV. The other four differed by 0.3 to 0.5 eV (20 to 35% of r²SCAN's mean gap), two each way, so a search can miss a lower form. In cells four times as large, relaxed again in r²SCAN at the lower cutoff and with no new search, 55 formation energies moved by 0.13 eV, and 39 levels by 0.12 (root mean squares; both about 9% of that gap). Those of charged added O, of two holes and of two trapped electrons moved by up to 0.5. At the same structures, 16 r²SCAN levels differed in VASP by 0.04 eV, and 47 formation energies by 0.08 (root mean squares; 3 and 6% of that gap).", "lab_check": "No energy or level of this defect in an amorphous film was compared with a measurement, so those and their trends with composition are unchecked.", "cell": {"atoms": "In72 O108", "side_Å": 13.46, "film's_density_g/cm³": 6.77}, "site": "cell 1, site 159, an O that was chosen beside its cell's widest void", "cell's_gap_eV": {"r²SCAN": 1.18, "HSE06": 2.13, "DD-PBE0": 2.75, "HISS": 3.08, "HSE06, relaxed": 2.22}, "charges": [{"charge": "0", "starting_structures": "27", "it_is": "an N₂ molecule", "bonds": ["N–N at 1.098 Å"], "its_anions": [{"atom": "N", "its_metals_(and_how_many_O_each_has)": "none", "Bader_charge_e": 0.03}, {"atom": "N", "its_metals_(and_how_many_O_each_has)": "none", "Bader_charge_e": -0.15}], "from_the_chosen_site_Å": 2.27, "film's_change": {"furthest_move": "In by 0.69 Å", "move_over_0.5_Å": "2 In", "bonds_broken": "2 In–O", "bonds_made": "1 In–O"}, "atoms_within_3.5_Å_xyz": "N 0.17 0.29 -0.44; N -0.17 -0.29 0.44; O 1.86 -1.36 -1.31; O -2.52 -1.27 -0.11; O 0.57 1.45 2.36; O -1.31 -0.23 -2.57; In 1.75 -0.33 2.31; O 0.92 2.86 -0.38; In -0.52 2.82 1.07; O -2.12 2.24 -0.09; In -2.86 0.65 -1.10; In 0.58 -1.26 -2.87; In 1.06 -3.03 -0.27; O 2.00 -2.22 1.41; In -1.55 -2.19 2.01; O -0.04 -1.25 3.22", "its_own_atoms'_wavenumbers_cm⁻¹": [2335, 284, 249, 194, 174, 120], "formation_energy_eV": {"r²SCAN": 1.1, "HSE06": 1.41, "DD-PBE0": 1.4, "HISS": 1.21, "HSE06, relaxed": 1.42}, "to_add_for_a_free_energy_eV": {"against": "1 bar of N₂"}}], "note_on_the_runs": "A run of rough relaxations has up to four, with the time of all and the steps of the longest.", "run_times": ["rough r²SCAN relaxations of a search, in our DFT code, 8 runs (180 to 182 atoms): 133 to 1,144 s each on 4 vCPUs (AMD EPYC, Intel Xeon).", "relaxations with a learned potential, and not DFT (182 atoms): 11 s on one shared H100.", "r²SCAN relaxation and single point, in our DFT code, 2 runs (180 to 182 atoms): 287 to 346 s each on 8 vCPUs (Intel Xeon).", "single points in HSE06, DD-PBE0, HISS, with the search for lower states, in our DFT code (182 atoms): 57 s on one H100.", "HSE06 relaxation and single point, in our DFT code (182 atoms): 34 s on one H100.", "r²SCAN force constants by finite differences, in our DFT code (182 atoms): 574 s on 8 vCPUs (Intel Xeon).", "the molecule N₂ in each method, with its modes, in our DFT code (2 atoms): 178 s on 8 vCPUs (Intel Xeon).", "r²SCAN force constants by finite differences, in our DFT code (180 atoms): 11 s on one H200.", "rough r²SCAN relaxations of a search, in our DFT code (180 atoms): 10 s on one H200.", "r²SCAN relaxation and single point, in our DFT code (180 atoms): 13 s on one H200.", "single points in HSE06, DD-PBE0, HISS, with the search for lower states, in our DFT code (180 atoms): 41 s on one H200.", "HSE06 relaxation and single point, in our DFT code (180 atoms): 22 s on one H200.", "single points in r²SCAN, HSE06, DD-PBE0, HISS, with the search for lower states, in our DFT code (180 atoms): 135 s on one H200.", "single points in HSE06, with the search for lower states, in our DFT code (180 atoms): 39 s on one H200."]}